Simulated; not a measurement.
{"material": "F-43m BeSe(110) on Cmcm CaPtO₃(110)", "family": "junctions of semiconductors and insulators", "design": {"substrate": "CaPtO3", "film": "BeSe", "fit": 1}, "method": "One abrupt interface between two stoichiometric slabs in vacuum, at 0 K, with the film strained to the substrate. Each crystal was relaxed beforehand in r²SCAN+rVV10 in VASP. The learned potential PET-MAD ranked its faces and endings, and with D3 chose the arrangement, and but for a ferromagnet set the film's thinning and inner displacements and each slab's far face, which DFT holds as they are. r²SCAN+rVV10 in our DFT code (PAW, 480 eV, dipole correction) relaxed up to 6 Å on each side of the interface, and the same atoms of each slab alone, for up to three pairs of endings. The values are those of the pair with the highest work of separation less what its two cuts cost in the potential. Band edges are those of the unstrained bulk crystals in HSE06, plus any spin–orbit shift from r²SCAN in VASP, lined up by the atoms' potentials in each slab's middle, and followed to the interface along any field there.", "check_against_measurements": {"summary": "The valence offsets were compared with published measurements on 103 pairs, whatever face was measured, and the conduction offsets on 40, many of them derived from measured gaps. They were 0.91 and 0.93 eV off (root mean square). Half of the valence offsets were within 0.38 eV, but 19 missed by over 1 eV, and the worst by 3.9 eV. Sorted afterwards, those with a face that is said to be made neutral by a partly filled plane, or with a warning of a field, did no better than predicting no change, and those with a gap of over 6 eV were about 1.2 eV off. The work and the dipole are unchecked. About a fifth of the library was added after this comparison: most of its magnets, ordered alloys and semimetals, every crystal of over 24 atoms, and those with Pr, Nd or a noble gas.", "properties": {"valence offset": {"bar": "missed, with a mean error in a change of 0.92 eV, against a bar of 0.35 and 1.76 for predicting no change", "least_change_taken_as_resolved": "0.95 eV"}, "conduction offset": {"bar": "missed, with a mean error in a change of 0.70 eV, against a bar of 0.35 and 1.42 for predicting no change", "least_change_taken_as_resolved": "0.95 eV"}}}, "warnings": ["Nothing tests whether the two crystals would react, or whether this interface could be grown. Other faces, endings or oxygen contents can give very different values."], "caution": "Some of these results are doubtful; see the notes after them.", "substrate": {"formula": "CaPtO3", "space_group": "Cmcm", "lattice_lengths_A": [3.142, 9.849, 7.357], "face": "(110)", "cells_in_the_ending": 1, "outer_planes_before_relaxing": "O₂, Ca at 0.4 Å, Pt₂O at 1.0 Å, O at 1.4 Å", "hse06_gap_eV": 3.11, "spin_orbit_coupling_included": true, "bare_ionisation_energy_eV": 6.28, "bare_electron_affinity_eV": 3.17}, "film": {"formula": "BeSe", "space_group": "F-43m", "lattice_lengths_A": [5.156, 5.156, 5.156], "face": "(110)", "cells_in_the_ending": 1, "outer_planes_before_relaxing": "BeSe, BeSe at 1.8 Å", "hse06_gap_eV": 3.34, "spin_orbit_coupling_included": true, "bare_ionisation_energy_eV": 6.42, "bare_electron_affinity_eV": 3.08}, "fit": "2 cells of BeSe(110) on 1 of CaPtO₃(110), with [001] along [1-10], in 38.0 Å² and 120 atoms; the film is strained by +0.9% and +0.3% in the plane and −0.1% along its normal", "values": {"valence_offset_eV": -0.15, "conduction_offset_eV": 0.08, "work_of_separation_J_per_m2": 2.16, "shortest_distance_across_A": 1.53, "interface_dipole_eV": -0.01, "alignment": "between types I and II, as the two conduction edges are nearly level"}, "standard_errors": {}, "definitions": {"valence_offset_eV": "The film's valence edge less the substrate's.", "conduction_offset_eV": "The film's conduction edge less the substrate's.", "work_of_separation_J_per_m2": "The energy to part the interface into two relaxed slabs, with the film still strained.", "shortest_distance_across_A": "The shortest distance between an atom of the substrate and one of the film.", "interface_dipole_eV": "How far joining raises the film's levels against the substrate's, from where a common vacuum level puts them."}, "search": ["the learned potential PET-MAD, with D3's dispersion, relaxed 32 placings of 2 pairs of endings, and has a work of separation of 2.23 J/m² for this one", "CaPtO₃ ends, before relaxing and in one cell of its face, in O₂, Ca at 0.4 Å, Pt₂O at 1.0 Å, O at 1.4 Å", "BeSe ends, before relaxing and in one cell of its face, in BeSe, BeSe at 1.8 Å"], "other_endings": ["in the same DFT with CaPtO₃ ending in O, O at 0.8 Å, Ca at 1.1 Å, Pt₂O at 1.8 Å, which ranks 0.19 J/m² behind: valence offset +0.06 eV, conduction offset +0.28 eV, dipole −0.28 eV and work of separation 2.13 J/m²"], "bonding": "shortest distance across 1.53 Å (Be–O, the film's atom first); contacts within 1.17 times their covalent radii and 0.7 Å of both atoms' shortest: Be–O 5.3 per nm² at 1.53 Å, Se–Pt 5.3 per nm² at 2.50 Å, Be–Ca 2.6 per nm² at 2.75 Å, Se–Ca 5.3 per nm² at 3.00–3.01 Å", "structure": {"cell_A": [[5.169, 0.0, 0.0], [0.0, 7.357, 0.0], [0.0, 0.0, 56.0]], "symbols": "O O Ca O Pt Pt O Ca O O O O Ca O Pt Pt O Ca O O O O Ca O Pt Pt O Ca O O O O Ca O Pt Pt O Ca O O O O Ca O Pt Pt O Ca O O O O Ca O Pt Pt O Ca O O O O Ca O Pt Pt O Ca O O O O Ca O Pt Pt O Ca O O Be Se Be Se Be Se Be Se Be Se Be Se Be Se Be Se Be Se Be Se Be Se Be Se Be Se Be Se Be Se Be Se Be Se Be Se Be Se Be Se", "substrate_atoms": 80, "positions_from_the_learned_potential_A": [[3.3, 7.21, 7.57], [3.29, 3.85, 7.58], [4.43, 1.85, 8.0], [1.18, 5.52, 8.29], [1.82, 3.72, 8.75], [1.82, 7.33, 8.75], [2.48, 1.85, 9.05], [4.24, 5.53, 9.02], [5.12, 0.32, 9.79], [5.12, 3.36, 9.79], [2.25, 7.06, 10.67], [2.25, 3.98, 10.67], [3.47, 1.84, 11.04], [4.98, 5.52, 11.35], [0.56, 3.68, 11.71], [0.56, 7.36, 11.71], [1.33, 1.84, 11.98], [2.97, 5.52, 12.4], [4.04, 0.35, 12.82], [4.04, 3.33, 12.82], [1.29, 7.01, 13.6], [1.29, 4.03, 13.6], [2.44, 1.84, 13.96], [4.0, 5.52, 14.46], [4.77, 3.68, 14.71], [4.77, 0.0, 14.71], [0.38, 1.84, 14.96], [1.94, 5.52, 15.45], [3.09, 0.35, 15.82], [3.09, 3.33, 15.82], [0.34, 7.01, 16.59], [0.34, 4.03, 16.59], [1.49, 1.84, 16.96], [3.04, 5.52, 17.45], [3.82, 3.68, 17.7], [3.82, 0.0, 17.7], [4.6, 1.84, 17.95], [0.99, 5.52, 18.45], [2.13, 0.35, 18.81], [2.13, 3.33, 18.81], [4.55, 7.01, 19.58], [4.55, 4.03, 19.58], [0.53, 1.84, 19.95], [2.09, 5.52, 20.45], [2.86, 3.68, 20.69], [2.86, 0.0, 20.69], [3.64, 1.84, 20.94], [0.03, 5.52, 21.44], [1.18, 0.35, 21.8], [1.18, 3.33, 21.8], [3.6, 7.01, 22.58], [3.6, 4.03, 22.58], [4.74, 1.84, 22.94], [1.13, 5.52, 23.44], [1.91, 3.68, 23.69], [1.91, 0.0, 23.69], [2.69, 1.84, 23.94], [4.24, 5.52, 24.43], [0.22, 0.35, 24.8], [0.22, 3.33, 24.8], [2.64, 7.01, 25.57], [2.64, 4.02, 25.57], [3.79, 1.84, 25.93], [0.18, 5.52, 26.43], [0.95, 3.69, 26.68], [0.95, 7.35, 26.68], [1.71, 1.84, 26.85], [3.31, 5.52, 27.42], [4.43, 0.32, 27.78], [4.44, 3.36, 27.78], [1.67, 6.99, 28.56], [1.67, 4.05, 28.56], [2.74, 1.84, 28.85], [4.42, 5.52, 29.49], [5.16, 3.65, 29.72], [5.16, 0.03, 29.72], [0.77, 1.84, 29.84], [2.44, 5.53, 30.32], [3.44, 0.49, 30.68], [3.44, 3.18, 30.68], [4.29, 7.35, 47.89], [3.3, 5.51, 48.43], [2.09, 5.52, 46.56], [0.8, 7.35, 46.5], [4.66, 7.36, 44.67], [3.37, 5.52, 44.69], [2.08, 5.52, 42.88], [0.79, 0.0, 42.88], [4.66, 7.36, 41.05], [3.38, 5.52, 41.05], [2.08, 5.52, 39.23], [0.79, 0.0, 39.23], [4.66, 7.36, 37.41], [3.38, 5.52, 37.41], [2.06, 5.52, 35.66], [0.79, 7.36, 35.59], [4.61, 0.02, 33.78], [3.35, 5.52, 33.85], [1.44, 5.52, 32.84], [0.86, 0.03, 32.08], [4.29, 3.67, 47.89], [3.3, 1.84, 48.43], [2.09, 1.84, 46.56], [0.8, 3.68, 46.5], [4.66, 3.68, 44.67], [3.37, 1.84, 44.69], [2.08, 1.84, 42.88], [0.79, 3.68, 42.88], [4.66, 3.68, 41.05], [3.38, 1.84, 41.05], [2.08, 1.84, 39.23], [0.79, 3.68, 39.23], [4.66, 3.68, 37.41], [3.38, 1.84, 37.41], [2.08, 1.84, 35.56], [0.79, 3.68, 35.59], [4.61, 3.65, 33.77], [3.4, 1.84, 33.73], [3.38, 1.84, 31.42], [0.86, 3.65, 32.08]], "relaxed_positions_A": [[3.3, 7.21, 7.57], [3.29, 3.85, 7.58], [4.43, 1.85, 8.0], [1.18, 5.52, 8.29], [1.82, 3.72, 8.75], [1.82, 7.33, 8.75], [2.48, 1.85, 9.05], [4.24, 5.53, 9.02], [5.12, 0.32, 9.79], [5.12, 3.36, 9.79], [2.25, 7.06, 10.67], [2.25, 3.98, 10.67], [3.47, 1.84, 11.04], [4.98, 5.52, 11.35], [0.56, 3.68, 11.71], [0.56, 7.36, 11.71], [1.33, 1.84, 11.98], [2.97, 5.52, 12.4], [4.04, 0.35, 12.82], [4.04, 3.33, 12.82], [1.29, 7.01, 13.6], [1.29, 4.03, 13.6], [2.44, 1.84, 13.96], [4.0, 5.52, 14.46], [4.77, 3.68, 14.71], [4.77, 0.0, 14.71], [0.38, 1.84, 14.96], [1.94, 5.52, 15.45], [3.09, 0.35, 15.82], [3.09, 3.33, 15.82], [0.34, 7.01, 16.59], [0.34, 4.03, 16.59], [1.49, 1.84, 16.96], [3.04, 5.52, 17.45], [3.82, 3.68, 17.7], [3.82, 0.0, 17.7], [4.6, 1.84, 17.95], [0.99, 5.52, 18.45], [2.13, 0.35, 18.81], [2.13, 3.33, 18.81], [4.55, 7.01, 19.58], [4.55, 4.03, 19.58], [0.53, 1.84, 19.95], [2.09, 5.52, 20.45], [2.86, 3.68, 20.69], [2.86, 0.0, 20.69], [3.64, 1.84, 20.94], [0.03, 5.52, 21.44], [1.18, 0.35, 21.8], [1.18, 3.33, 21.8], [3.6, 7.01, 22.58], [3.6, 4.03, 22.58], [4.74, 1.84, 22.94], [1.13, 5.52, 23.44], [1.91, 3.68, 23.69], [1.91, 0.0, 23.69], [2.69, 1.84, 23.94], [4.24, 5.52, 24.43], [0.22, 0.35, 24.8], [0.22, 3.33, 24.8], [2.64, 7.0, 25.57], [2.64, 4.03, 25.57], [3.79, 1.84, 25.92], [0.17, 5.52, 26.42], [0.95, 3.69, 26.68], [0.95, 7.35, 26.68], [1.72, 1.84, 26.86], [3.31, 5.52, 27.4], [4.44, 0.33, 27.78], [4.44, 3.34, 27.78], [1.68, 6.98, 28.56], [1.68, 4.05, 28.56], [2.76, 1.84, 28.83], [4.42, 5.52, 29.46], [5.17, 3.64, 29.71], [5.17, 0.03, 29.71], [0.79, 1.84, 29.86], [2.44, 5.52, 30.28], [3.45, 0.49, 30.67], [3.45, 3.19, 30.67], [4.29, 7.35, 47.9], [3.3, 5.51, 48.44], [2.09, 5.52, 46.57], [0.8, 7.35, 46.52], [4.66, 7.36, 44.69], [3.37, 5.52, 44.71], [2.08, 5.52, 42.89], [0.79, -0.0, 42.89], [4.66, 7.36, 41.07], [3.38, 5.52, 41.07], [2.08, 5.52, 39.25], [0.79, -0.0, 39.25], [4.66, 7.36, 37.43], [3.38, 5.52, 37.43], [2.07, 5.52, 35.67], [0.79, 7.36, 35.6], [4.62, 0.03, 33.77], [3.36, 5.52, 33.86], [1.45, 5.52, 32.85], [0.88, 0.02, 32.06], [4.29, 3.67, 47.9], [3.3, 1.83, 48.44], [2.09, 1.84, 46.57], [0.8, 3.68, 46.52], [4.66, 3.68, 44.69], [3.37, 1.84, 44.71], [2.08, 1.84, 42.89], [0.79, 3.68, 42.89], [4.66, 3.68, 41.07], [3.38, 1.84, 41.07], [2.08, 1.84, 39.25], [0.79, 3.68, 39.25], [4.66, 3.68, 37.43], [3.38, 1.84, 37.43], [2.09, 1.84, 35.56], [0.79, 3.68, 35.6], [4.62, 3.65, 33.77], [3.4, 1.84, 33.74], [3.34, 1.84, 31.4], [0.88, 3.66, 32.06]], "largest_force_eV_per_A": 0.018}, "notes_on_the_results": {"known_limit": "The crystals have begun to react or mix, which the values include, where atoms have lost at least half of their shortest bonds to their own crystal and are bonded to the other: 1 Be of BeSe (from Se to O). Where a line on other endings gives only their values, their warnings weren't printed. Such an ending may have a field, charge in its bands, next to no gap or rearranged atoms, as about half of those in a test of junctions did. Our DFT code often warns that a k-mesh, which is shifted off Γ, lacks the crystal's symmetry. For 107 bulk crystals with that warning, the HSE06 gaps were within 0.1 eV of VASP's. Its effect on the slabs is untested.", "warnings": ["Alone, the slab of CaPtO₃ has states deep in its gap, as a face that isn't fully reconstructed does. Its bare levels, the dipole and the work may therefore be far from a real surface's.", "The interface has rearranged, moving an atom of Be in BeSe by 1.4 Å. The work includes that, and another search could end elsewhere."]}, "run_times": ["structure search with the learned potential PET-MAD and D3 (120 atoms): 262 s on 16 vCPUs (AMD EPYC).", "r²SCAN+rVV10 potentials and edges of a bulk crystal in our DFT code, 2 runs (2 to 10 atoms): 5 s each on 16 vCPUs (AMD EPYC, Intel Xeon).", "HSE06 band edges of a bulk crystal in our DFT code, 2 runs (2 to 10 atoms): 6 to 9 s each on 16 vCPUs (AMD EPYC).", "r²SCAN+rVV10 relaxation of a slab in our DFT code, 5 runs (40 to 120 atoms): 25 to 202 s each on 16 vCPUs (AMD EPYC).", "r²SCAN+rVV10 single point of a slab in our DFT code, 5 runs (40 to 120 atoms): 19 to 125 s each on 16 vCPUs (AMD EPYC, Intel Xeon)."]}